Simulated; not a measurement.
{"formula": "Zr5Ru6Sn", "space_group": "Immm", "property": "orbital make-up of the electronic states", "method": {"name": "r²SCAN, with Löwdin's projections of the states", "program": "our DFT code", "known_error": "In our tests on 61 crystals, our DFT code and VASP agreed within 0.05 eV on a centre and 1 point on a share nine times in ten, but another choice of orbitals often changes a share by 10 to 60% of itself, and typically moves a centre by 0.1 eV, or by 0.3 for an early metal's d and 0.7 for a metal's p."}, "notes": ["Our DFT code projects the states on free atoms' orbitals, made orthogonal by Löwdin's method, and our own script averages over energy, so counts and shares are approximate.", "A shell's centre is the mean energy of the middle 80% of its filled states, over all its element's atoms, and its marks are the means around their 10% and 90% points. Its count includes its share of the bonds, so a formally empty shell has one too.", "Energies are from the Fermi level, and states are counted down to −12 eV, or −17 for Zr 4d, Sn 5s and Sn 5p. A shell may have gaps between its marks, so its centre is a mean and needn't be a level. Weight in a distant band can pull a mark far out, and the centre too.", "Densities of states are of both spins, and are converged to about 5%, except beside narrow peaks and in dips. Those at the Fermi level are averaged over about 0.1 eV, so beside a steep edge they take in its tail.", "The rest of the states lies in shells that aren't named, such as most elements' outer s, or in no orbital, as between the atoms. Most metals' empty p shells aren't projected on, so their neighbours' counts and shares take in part of that weight.", "These states are calculated without spin–orbit coupling, which would split Sn 5p."], "values": {"filled_shells": {"Zr 4d": {"electrons_per_atom": 2.9, "centre_eV": -3.06, "lower_mark_eV": -4.7, "upper_mark_eV": -1.2}, "Ru 4d": {"electrons_per_atom": 7.4, "centre_eV": -2.79, "lower_mark_eV": -4.3, "upper_mark_eV": -1.4}, "Sn 5s": {"electrons_per_atom": 1.3, "centre_eV": -8.88, "lower_mark_eV": -9.5, "upper_mark_eV": -3.7}, "Sn 5p": {"electrons_per_atom": 2.7, "centre_eV": -4.21, "lower_mark_eV": -5.7, "upper_mark_eV": -1.4}}, "states_at_the_fermi_level_per_eV_per_atom": 0.14, "mean_states_per_eV_per_atom_in_ranges_from_the_fermi_level": {"−1.5 to 0 eV": 0.48, "−0.3 to 0 eV": 0.15, "0 to 0.3 eV": 0.21, "0 to 1.5 eV": 0.9}, "shares_at_the_fermi_level_percent": {"Zr 4d": 43, "Ru 4d": 33, "Sn 5p": 9, "the rest": 16}, "states_at_the_fermi_level_per_eV_per_atom_of_its_element": {"Zr 4d": 0.14, "Ru 4d": 0.092, "Sn 5s": 0.005, "Sn 5p": 0.15}}, "structure": {"cell": {"a": 4.589, "b": 6.499, "c": 13.792}, "sites": [["Zr", "2a", 0, 0, 0], ["Zr", "4i", 0, 0, 0.3389], ["Zr", "4j", 0.5, 0, 0.1687], ["Ru", "4h", 0, 0.2559, 0.5], ["Ru", "8l", 0, 0.2477, 0.1678], ["Sn", "2d", 0.5, 0, 0.5]], "relaxed_in": "r²SCAN", "starting_structure": "a guess, made by putting other elements into another crystal's structure, and relaxing or resizing it with learned potentials"}, "ground_state": {"method": "r²SCAN", "program": "our DFT code", "energy_above_hull_meV_per_atom": 12, "magnetic_order": "none"}, "notes_on_the_results": {"notes": ["Within 1.5 eV of the Fermi level the density of states, per eV and atom and averaged over about 0.1 eV, is highest (1.31) at +0.75 eV. Within 1.5 eV of the Fermi level it is lowest (0.12) at −0.05 eV."]}, "run_times": {"this_property": ["Our DFT code, r²SCAN single point with density of states (12 atoms, 8×8×8 k-mesh, 15×15×15 k-mesh for the density of states): 69 s on 16 vCPUs (AMD EPYC)."]}}